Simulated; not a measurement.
{"series": "Single impacts of H at 5 eV on a monolayer of WSe₂, along the normal", "what_changes": "the aim", "about": "These values are gathered from the members' own records, and the series may have further members that aren't given here. A pair of members is compared in the methods that have both. The methods disagree on it if two put it in opposite orders, each by more than any stated margin, and it's otherwise too close to tell if one is within that margin. Signs are counted likewise. A percentage is null where the mean size is within the margin. Agreement between methods doesn't show that they're right.", "quantities": [{"quantity": "the share of its energy that the projectile takes away, in %", "methods_and_checks": ["Each value is from one trajectory of a neutral atom into a slab at rest, by Born–Oppenheimer dynamics in VASP in the functional that is named. It hasn't been checked against measurements. The periodic cells are small, which can change what leaves and the damage. Such cells were tested against much larger ones with Ar, on a learned potential. Where either cell lost an atom off its top, both lost as many in about 70%. The counts of broken bonds differed by 28% of their mean. Bonds are judged by distance."], "members": [{"member": "a point 0.1 Å from the highest W atom", "note": "In r²SCAN: The H is reflected, and keeps 4.82 eV (96.3% of its energy). Nothing else leaves within 88 fs. No bond is left broken or new. Its own record lists a doubt.", "r²SCAN": 96.3}, {"member": "point 1 of an evenly scattered sequence", "note": "In r²SCAN: The H is reflected, and keeps 4.82 eV (96.5% of its energy). Nothing else leaves within 95 fs. No bond is left broken or new. Its own record lists a doubt.", "r²SCAN": 96.5}]}, {"quantity": "the projectile's greatest depth beneath the host's highest atom, in Å", "methods_and_checks": ["Each value is from one trajectory of a neutral atom into a slab at rest, by Born–Oppenheimer dynamics in VASP in the functional that is named. It hasn't been checked against measurements."], "members": [{"member": "a point 0.1 Å from the highest W atom", "note": "Its own record lists a doubt.", "r²SCAN": 0.52}, {"member": "point 1 of an evenly scattered sequence", "note": "Its own record lists a doubt.", "r²SCAN": -0.86}]}, {"quantity": "the greatest kinetic energy of any of the slab's atoms, in eV", "methods_and_checks": ["Each value is from one trajectory of a neutral atom into a slab at rest, by Born–Oppenheimer dynamics in VASP in the functional that is named. It hasn't been checked against measurements."], "members": [{"member": "a point 0.1 Å from the highest W atom", "note": "Its own record lists a doubt.", "r²SCAN": 0.12}, {"member": "point 1 of an evenly scattered sequence", "note": "Its own record lists a doubt.", "r²SCAN": 0.13}]}, {"quantity": "the potential energy at the step with the greatest force on the projectile, in eV", "methods_and_checks": ["Single points in VASP on structures from one r²SCAN trajectory for each member, counted from the slab at rest and the projectile far away. All the methods share those structures, and what an impact leaves is partly chance, so their agreement doesn't make a jump between members a trend. No such energy has been checked against a measurement."], "members": [{"member": "a point 0.1 Å from the highest W atom", "note": "Its own record lists a doubt.", "r²SCAN": 4.94, "r²SCAN+rVV10": 4.91, "PBEsol": 4.76, "RPBE": 5.24, "HSE06": 5.0}, {"member": "point 1 of an evenly scattered sequence", "note": "Its own record lists a doubt.", "r²SCAN": 3.63, "r²SCAN+rVV10": 3.6, "PBEsol": 3.57, "RPBE": 3.9}], "agreement": {"margin": 0.2, "all methods": {"on_each_member's_sign": {"agree": 2, "disagree": 0}, "on_each_pair's_order": {"agree": 1, "disagree": 0}}, "r²SCAN+rVV10 against r²SCAN": {"on_each_member's_sign": {"agree": 2, "disagree": 0}, "on_each_pair's_order": {"agree": 1, "disagree": 0}, "mean_difference": -0.03, "mean_absolute_difference_as_percent_of_the_mean_size": 0.7, "mean_absolute_difference_in_changes_between_members_as_percent_of_their_mean_size": 0.0}, "PBEsol against r²SCAN": {"on_each_member's_sign": {"agree": 2, "disagree": 0}, "on_each_pair's_order": {"agree": 1, "disagree": 0}, "mean_difference": -0.12, "mean_absolute_difference_as_percent_of_the_mean_size": 2.8, "mean_absolute_difference_in_changes_between_members_as_percent_of_their_mean_size": 9.2}, "RPBE against r²SCAN": {"on_each_member's_sign": {"agree": 2, "disagree": 0}, "on_each_pair's_order": {"agree": 1, "disagree": 0}, "mean_difference": 0.285, "mean_absolute_difference_as_percent_of_the_mean_size": 6.7, "mean_absolute_difference_in_changes_between_members_as_percent_of_their_mean_size": 2.3}}}]}